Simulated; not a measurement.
{"material": "P6₃/mmc InGaO₃(0001) on P3₁21 GeO₂(10-10)", "family": "junctions of semiconductors and insulators", "design": {"substrate": "GeO2 P3_121", "film": "InGaO3", "fit": 1}, "method": "One abrupt interface between two stoichiometric slabs in vacuum, at 0 K, with the film strained to the substrate. Indices are on the axes of each space group's standard setting. Each crystal was relaxed beforehand in r²SCAN+rVV10 in VASP. The learned potential PET-MAD ranked its faces and endings, and with D3 chose the arrangement, and but for magnetic metals and some other magnets set the film's thinning and inner displacements and each slab's far face, which DFT holds as they are. r²SCAN+rVV10 in our DFT code (PAW, 480 eV, dipole correction) relaxed up to 6 Å on each side of the interface, and the same atoms of each slab alone, for up to three pairs of endings. The values are those of the pair with the highest work of separation less the cost of its two cuts, which is the potential's less what the bare slabs gain in DFT. That pair's bare substrate is then looked up in a table, made once beforehand, of the slabs that this library's calculations relaxed for the same cut of that face. The lowest in the same cell and on the same k-mesh is taken, unless one on another mesh, or in a smaller cell that tiles this one, is clearly lower. Any with more paired anions is passed over. The table's slab is run as it stands, in this cell and on this k-mesh, and here it's 0.23 J/m² lower than the search's own. So the work of separation, the substrate's bare levels and the dipole are that slab's. The bare film is the search's own, and may not be its lowest. The field that carries the joined cell's band edges to the interface is still fitted with the search's own slab. Band edges are those of the unstrained bulk crystals in HSE06, plus any spin–orbit shift, lined up by the atoms' potentials in each slab's middle, and followed to the interface along any field there. The spin–orbit shifts of GeO₂ and InGaO₃ are from r²SCAN in VASP.", "check_against_measurements": {"summary": "The valence offsets were compared with published measurements on 103 pairs, whatever face was measured, and the conduction offsets on 40, many of them derived from measured gaps. They were 0.91 and 0.93 eV off (root mean square). Half of the valence offsets were within 0.38 eV, but 19 missed by over 1 eV, and the worst by 3.9 eV. Sorted afterwards, those with a face that is said to be made neutral by a partly filled plane, or with a warning of a field, did no better than predicting no change, and those with a gap of over 6 eV were about 1.2 eV off. The work and the dipole are unchecked. About a fifth of the library was added after this comparison: most of its magnets, ordered alloys and semimetals, every crystal of over 24 atoms, and those with Pr, Nd or a noble gas.", "properties": {"valence offset": {"bar": "missed, with a mean error in a change of 0.92 eV, against a bar of 0.35 and 1.76 for predicting no change", "least_change_taken_as_resolved": "0.95 eV"}, "conduction offset": {"bar": "missed, with a mean error in a change of 0.70 eV, against a bar of 0.35 and 1.42 for predicting no change", "least_change_taken_as_resolved": "0.95 eV"}}}, "warnings": ["Nothing tests how far the two crystals would react in time, or whether this interface could be grown. Other faces, endings or oxygen contents can give very different values."], "caution": "Some of these results are doubtful; see the notes after them.", "substrate": {"formula": "GeO2", "space_group": "P3_121", "lattice_lengths_A": [4.927, 4.927, 5.651], "face": "(10-10)", "cells_in_the_ending": 1, "outer_planes_before_relaxing": "O, GeO at 0.5 Å, GeO at 1.2 Å, O at 1.6 Å", "on_the_relaxed_bare_face": "each element's outermost atom lies at a depth of 0.0 Å for O and 0.6 Å for Ge", "hse06_gap_eV": 5.43, "r2scan_rvv10_gap_without_spin_orbit_coupling_eV": 4.14, "spin_orbit_coupling_included": true, "bare_ionisation_energy_eV": 9.72, "bare_electron_affinity_eV": 4.28}, "film": {"formula": "InGaO3", "space_group": "P6_3/mmc", "lattice_lengths_A": [3.322, 3.322, 12.027], "face": "(0001)", "cells_in_the_ending": 2, "outer_planes_before_relaxing": "GaO, O₂ at 2.0 Å", "on_the_relaxed_bare_face": "each element's outermost atom lies at a depth of 0.0 Å for O, 0.7 Å for Ga and 3.5 Å for In", "note": "The lattice lengths are the unstrained crystal's, and the bare levels the strained film's.", "hse06_gap_eV": 3.29, "r2scan_rvv10_gap_without_spin_orbit_coupling_eV": 2.19, "spin_orbit_coupling_included": true, "bare_ionisation_energy_eV": 8.19, "bare_electron_affinity_eV": 4.9}, "fit": "6 cells of InGaO₃(0001) on 2 of GeO₂(10-10), with [01-10] along [0001], in 55.7 Å² and 180 atoms; the film is strained by −1.1% and −1.8% in the plane and +1.4% along its normal", "values": {"valence_offset_eV": 0.39, "conduction_offset_eV": -1.76, "work_of_separation_J_per_m2": 1.57, "shortest_distance_across_A": 1.76, "interface_dipole_eV": -1.14, "alignment": "straddling (type I), with the lower conduction edge in InGaO₃ and the higher valence edge in InGaO₃"}, "standard_errors": {}, "definitions": {"valence_offset_eV": "The film's valence edge less the substrate's.", "conduction_offset_eV": "The film's conduction edge less the substrate's.", "work_of_separation_J_per_m2": "The energy to part the interface into two relaxed slabs, with the film still strained.", "shortest_distance_across_A": "The shortest distance between an atom of the substrate and one of the film.", "interface_dipole_eV": "How far joining raises the film's levels against the substrate's, from where a common vacuum level puts them."}, "search": ["the learned potential PET-MAD, with D3's dispersion, relaxed 32 placings of 2 pairs of endings, and has a work of separation of 1.78 J/m² for this one, against its own bare slabs", "GeO₂ ends, before relaxing and in one cell of its face, in O, GeO at 0.5 Å, GeO at 1.2 Å, O at 1.6 Å", "InGaO₃(0001) is made neutral by a partly filled outer plane, and ends, before relaxing and in 2 cells of its face, in GaO, O₂ at 2.0 Å"], "other_endings": ["with GeO₂ ending in O, Ge at 0.4 Å, O at 0.7 Å, O at 1.7 Å, the search's own cells rank 1.07 J/m² behind in the same DFT, and that pair was taken no further"], "bonding": "shortest distance across 1.76 Å (O–Ge, the film's atom first); contacts within 1.17 times their covalent radii and 0.7 Å of both atoms' shortest: O–Ge 5.4 per nm² at 1.76–1.91 Å, Ga–O 5.4 per nm² at 1.81–2.05 Å", "structure": {"cell_A": [[0.0, 5.651, 0.0], [-9.855, 0.0, 0.0], [0.0, 0.0, 53.76]], "symbols": "O Ge O O O Ge Ge O O O Ge O O O Ge Ge O O O Ge O O O Ge Ge O O O Ge O O O Ge Ge O O O Ge O O O Ge Ge O O O Ge O O O Ge Ge O O O Ge O O O Ge Ge O O O Ge O O O Ge Ge O O O Ge O O O Ge Ge O O O Ge O O O Ge Ge O O Ga O O O In In O O Ga O Ga O O O In In O O Ga O Ga O O O In In O O O Ga Ga O O O In In O O Ga O Ga O O O In In O O Ga O Ga O O O In In O O O Ga Ga O O O In In O O Ga O Ga O O O In In O O Ga O Ga O O O In In O O O Ga", "substrate_atoms": 90, "positions_from_the_learned_potential_A": [[-1.48, 0.46, 7.19], [-5.71, 1.81, 8.08], [-0.93, 3.27, 7.15], [-4.05, 1.37, 8.43], [-3.2, 4.32, 8.56], [-1.56, 4.6, 8.08], [-4.01, 5.57, 9.45], [-0.7, 4.96, 9.61], [-1.46, 2.23, 9.63], [-3.31, 0.39, 10.96], [-2.27, 1.8, 11.1], [-3.22, 3.22, 11.45], [-1.17, 1.4, 12.41], [-0.56, 4.26, 12.76], [-3.83, 3.77, 12.99], [-1.36, 0.0, 13.45], [-3.02, 5.16, 13.69], [-3.63, 2.37, 14.04], [-0.74, 0.49, 15.0], [-4.66, 1.88, 15.36], [-0.74, 3.28, 15.71], [-3.63, 1.4, 16.68], [-3.02, 4.26, 17.03], [-1.36, 3.77, 17.26], [-3.83, 0.0, 17.72], [-0.56, 5.16, 17.95], [-1.17, 2.37, 18.3], [-3.2, 0.49, 19.27], [-2.2, 1.88, 19.62], [-3.2, 3.28, 19.98], [-1.17, 1.4, 20.94], [-0.56, 4.26, 21.29], [-3.83, 3.77, 21.53], [-1.35, 0.01, 21.99], [-3.01, 5.17, 22.18], [-3.74, 2.44, 22.63], [-0.69, 0.49, 23.52], [-4.67, 1.86, 23.99], [-9.84, 3.02, 24.76], [-3.36, 1.24, 24.96], [-2.53, 4.19, 25.14], [-1.11, 3.57, 25.96], [-3.47, 5.43, 25.91], [-0.34, 5.09, 26.57], [-1.37, 2.64, 27.34], [-6.4, 0.46, 7.19], [-0.78, 1.81, 8.08], [-5.86, 3.27, 7.15], [-8.98, 1.37, 8.43], [-8.13, 4.32, 8.56], [-6.49, 4.6, 8.08], [-8.94, 5.57, 9.45], [-5.63, 4.96, 9.61], [-6.39, 2.23, 9.63], [-8.24, 0.39, 10.96], [-7.2, 1.8, 11.1], [-8.15, 3.22, 11.45], [-6.1, 1.4, 12.41], [-5.49, 4.26, 12.76], [-8.75, 3.77, 12.99], [-6.29, 0.0, 13.45], [-7.95, 5.16, 13.69], [-8.56, 2.37, 14.04], [-5.66, 0.49, 15.0], [-9.59, 1.88, 15.36], [-5.66, 3.28, 15.71], [-8.56, 1.4, 16.68], [-7.95, 4.26, 17.03], [-6.29, 3.77, 17.26], [-8.75, 0.0, 17.72], [-5.49, 5.16, 17.95], [-6.1, 2.37, 18.3], [-8.13, 0.49, 19.27], [-7.13, 1.88, 19.62], [-8.13, 3.28, 19.98], [-6.1, 1.4, 20.94], [-5.49, 4.26, 21.29], [-8.75, 3.77, 21.53], [-6.27, 0.0, 21.98], [-7.94, 5.16, 22.2], [-8.48, 2.33, 22.53], [-5.61, 0.46, 23.51], [-9.25, 1.61, 23.91], [-5.69, 3.04, 24.76], [-8.14, 0.66, 24.89], [-7.48, 4.19, 26.91], [-5.74, 3.55, 26.48], [-8.43, 5.6, 26.45], [-5.18, 5.3, 26.27], [-4.18, 3.16, 27.27], [-9.27, 4.94, 45.89], [-1.05, 4.86, 46.61], [-1.05, 2.67, 44.05], [-9.27, 5.39, 44.12], [-9.26, 1.72, 43.08], [-1.05, 4.47, 42.9], [-2.7, 3.57, 41.88], [-1.05, 0.73, 41.96], [-2.69, 3.56, 39.95], [-9.26, 1.67, 39.95], [-1.05, 0.73, 39.95], [-1.05, 4.49, 39.95], [-2.69, 3.56, 37.98], [-1.05, 0.74, 37.98], [-9.26, 1.68, 36.9], [-1.05, 4.5, 36.9], [-1.05, 2.62, 35.82], [-9.26, 5.44, 35.82], [-1.05, 2.62, 33.85], [-9.26, 1.69, 33.85], [-9.26, 5.45, 33.85], [-1.05, 4.51, 33.85], [-1.02, 2.62, 31.87], [-9.31, 5.37, 31.82], [-9.26, 1.66, 30.93], [-1.08, 4.46, 30.69], [-2.69, 3.5, 29.79], [-1.01, 0.71, 29.65], [-8.92, 1.24, 27.55], [-1.03, 0.92, 27.79], [-2.7, 4.94, 45.89], [-4.34, 4.86, 46.61], [-4.34, 2.67, 44.05], [-2.7, 5.39, 44.12], [-2.69, 1.72, 43.08], [-4.34, 4.47, 42.9], [-5.98, 3.57, 41.88], [-4.34, 0.73, 41.96], [-5.98, 3.56, 39.95], [-2.69, 1.67, 39.95], [-4.34, 0.73, 39.95], [-4.34, 4.49, 39.95], [-5.98, 3.56, 37.98], [-4.34, 0.74, 37.98], [-2.69, 1.68, 36.9], [-4.34, 4.5, 36.9], [-4.34, 2.62, 35.82], [-2.69, 5.44, 35.82], [-4.34, 2.62, 33.85], [-2.69, 1.69, 33.85], [-2.69, 5.45, 33.85], [-4.34, 4.51, 33.85], [-4.33, 2.66, 31.91], [-2.71, 5.46, 31.82], [-2.7, 1.69, 30.85], [-4.35, 4.48, 30.6], [-6.11, 3.48, 29.72], [-4.44, 0.85, 29.67], [-2.89, 0.37, 27.48], [-4.47, 1.5, 27.95], [-5.98, 4.94, 45.89], [-7.62, 4.86, 46.61], [-7.62, 2.67, 44.05], [-5.98, 5.39, 44.12], [-5.98, 1.72, 43.08], [-7.62, 4.47, 42.9], [-9.27, 3.57, 41.88], [-7.62, 0.73, 41.96], [-9.26, 3.56, 39.95], [-5.98, 1.67, 39.95], [-7.62, 0.73, 39.95], [-7.62, 4.49, 39.95], [-9.26, 3.56, 37.98], [-7.62, 0.74, 37.98], [-5.98, 1.68, 36.9], [-7.62, 4.5, 36.9], [-7.62, 2.62, 35.82], [-5.98, 5.44, 35.82], [-7.62, 2.62, 33.85], [-5.98, 1.69, 33.85], [-5.98, 5.45, 33.85], [-7.62, 4.51, 33.85], [-7.66, 2.67, 31.96], [-5.93, 5.41, 31.86], [-5.98, 1.72, 31.02], [-7.6, 4.55, 30.78], [-8.98, 3.38, 29.58], [-7.57, 0.9, 29.82], [-6.32, 1.95, 27.35], [-7.72, 2.38, 28.5]], "relaxed_positions_A": [[-1.48, 0.46, 7.19], [-5.71, 1.81, 8.08], [-0.93, 3.27, 7.15], [-4.05, 1.37, 8.43], [-3.2, 4.32, 8.56], [-1.56, 4.6, 8.08], [-4.01, 5.57, 9.45], [-0.7, 4.96, 9.61], [-1.46, 2.23, 9.63], [-3.31, 0.39, 10.96], [-2.27, 1.8, 11.1], [-3.22, 3.22, 11.45], [-1.17, 1.4, 12.41], [-0.56, 4.26, 12.76], [-3.83, 3.77, 12.99], [-1.36, 0.0, 13.45], [-3.02, 5.16, 13.69], [-3.63, 2.37, 14.04], [-0.74, 0.49, 15.0], [-4.66, 1.88, 15.36], [-0.74, 3.28, 15.71], [-3.63, 1.4, 16.68], [-3.02, 4.26, 17.03], [-1.36, 3.77, 17.26], [-3.83, 0.0, 17.72], [-0.56, 5.16, 17.95], [-1.17, 2.37, 18.3], [-3.2, 0.49, 19.27], [-2.2, 1.88, 19.62], [-3.2, 3.28, 19.98], [-1.17, 1.4, 20.94], [-0.56, 4.26, 21.29], [-3.83, 3.77, 21.53], [-1.36, 0.01, 21.99], [-3.01, 5.18, 22.19], [-3.72, 2.44, 22.62], [-0.69, 0.49, 23.53], [-4.66, 1.86, 23.98], [-9.84, 3.01, 24.73], [-3.35, 1.22, 24.94], [-2.54, 4.15, 25.1], [-1.12, 3.54, 25.93], [-3.45, 5.41, 25.89], [-0.35, 5.07, 26.53], [-1.36, 2.62, 27.32], [-6.4, 0.46, 7.19], [-0.78, 1.81, 8.08], [-5.86, 3.27, 7.15], [-8.98, 1.37, 8.43], [-8.13, 4.32, 8.56], [-6.49, 4.6, 8.08], [-8.94, 5.57, 9.45], [-5.63, 4.96, 9.61], [-6.39, 2.23, 9.63], [-8.24, 0.39, 10.96], [-7.2, 1.8, 11.1], [-8.15, 3.22, 11.45], [-6.1, 1.4, 12.41], [-5.49, 4.26, 12.76], [-8.75, 3.77, 12.99], [-6.29, 0.0, 13.45], [-7.95, 5.16, 13.69], [-8.56, 2.37, 14.04], [-5.66, 0.49, 15.0], [-9.59, 1.88, 15.36], [-5.66, 3.28, 15.71], [-8.56, 1.4, 16.68], [-7.95, 4.26, 17.03], [-6.29, 3.77, 17.26], [-8.75, 0.0, 17.72], [-5.49, 5.16, 17.95], [-6.1, 2.37, 18.3], [-8.13, 0.49, 19.27], [-7.13, 1.88, 19.62], [-8.13, 3.28, 19.98], [-6.1, 1.4, 20.94], [-5.49, 4.26, 21.29], [-8.75, 3.77, 21.53], [-6.27, 0.01, 21.98], [-7.94, 5.16, 22.21], [-8.47, 2.33, 22.52], [-5.62, 0.48, 23.51], [-9.25, 1.6, 23.89], [-5.67, 3.07, 24.75], [-8.13, 0.66, 24.88], [-7.47, 4.19, 26.89], [-5.73, 3.53, 26.49], [-8.44, 5.58, 26.43], [-5.15, 5.3, 26.35], [-4.18, 3.08, 27.23], [-9.27, 4.95, 45.87], [-1.06, 4.87, 46.59], [-1.06, 2.69, 44.03], [-9.27, 5.4, 44.1], [-9.27, 1.73, 43.06], [-1.06, 4.48, 42.88], [-2.7, 3.58, 41.86], [-1.06, 0.75, 41.94], [-2.7, 3.57, 39.93], [-9.27, 1.68, 39.93], [-1.06, 0.74, 39.93], [-1.06, 4.51, 39.93], [-2.7, 3.58, 37.96], [-1.06, 0.75, 37.96], [-9.27, 1.69, 36.88], [-1.06, 4.51, 36.88], [-1.06, 2.63, 35.8], [-9.27, 5.45, 35.8], [-1.06, 2.63, 33.83], [-9.27, 1.7, 33.83], [-9.27, 5.46, 33.83], [-1.06, 4.52, 33.83], [-1.03, 2.63, 31.86], [-9.31, 5.37, 31.81], [-9.27, 1.67, 30.91], [-1.09, 4.47, 30.69], [-2.69, 3.52, 29.76], [-1.02, 0.72, 29.63], [-8.94, 1.21, 27.54], [-1.04, 0.9, 27.77], [-2.7, 4.95, 45.87], [-4.34, 4.87, 46.59], [-4.34, 2.69, 44.03], [-2.7, 5.4, 44.1], [-2.7, 1.73, 43.06], [-4.34, 4.48, 42.88], [-5.99, 3.58, 41.86], [-4.34, 0.75, 41.94], [-5.98, 3.57, 39.93], [-2.7, 1.68, 39.93], [-4.34, 0.74, 39.93], [-4.34, 4.51, 39.93], [-5.98, 3.58, 37.96], [-4.34, 0.75, 37.96], [-2.7, 1.69, 36.88], [-4.34, 4.51, 36.88], [-4.34, 2.63, 35.8], [-2.7, 5.45, 35.8], [-4.34, 2.63, 33.83], [-2.7, 1.7, 33.83], [-2.7, 5.46, 33.83], [-4.34, 4.52, 33.83], [-4.33, 2.66, 31.89], [-2.72, 5.48, 31.81], [-2.71, 1.7, 30.8], [-4.36, 4.48, 30.59], [-6.1, 3.49, 29.69], [-4.45, 0.85, 29.65], [-2.86, 0.33, 27.46], [-4.52, 1.41, 27.89], [-5.99, 4.95, 45.87], [-7.63, 4.87, 46.59], [-7.63, 2.69, 44.03], [-5.99, 5.4, 44.1], [-5.98, 1.73, 43.06], [-7.63, 4.48, 42.88], [-9.27, 3.58, 41.86], [-7.63, 0.75, 41.94], [-9.27, 3.57, 39.93], [-5.98, 1.68, 39.93], [-7.63, 0.74, 39.93], [-7.63, 4.51, 39.93], [-9.27, 3.58, 37.96], [-7.63, 0.75, 37.96], [-5.98, 1.69, 36.88], [-7.63, 4.51, 36.88], [-7.63, 2.63, 35.8], [-5.98, 5.45, 35.8], [-7.63, 2.63, 33.83], [-5.98, 1.7, 33.83], [-5.98, 5.46, 33.83], [-7.63, 4.52, 33.83], [-7.66, 2.68, 31.94], [-5.94, 5.42, 31.85], [-5.98, 1.73, 30.99], [-7.6, 4.56, 30.75], [-8.99, 3.38, 29.54], [-7.58, 0.91, 29.8], [-6.36, 1.93, 27.33], [-7.75, 2.37, 28.47]], "largest_force_eV_per_A": 0.053}, "notes_on_the_results": {"warnings": ["InGaO₃'s bare levels, and so the dipole, are those of its partly filled plane, and may be far from a real surface's. So may the line-up, where the crystals hardly bond.", "The joined cell has rearranged, moving an atom of O in GeO₂ by 2.1 Å and an atom of Ga in InGaO₃ by 1.8 Å, and another search could end elsewhere.", "Alone, the slab of GeO₂ has rearranged, moving an atom of O by 2.2 Å. Its bare levels are that slab's, and the work is measured against it.", "The method joins the film to the table's slab again only where under 0.5 J/m² of work is left, so this joined cell is the search's own, and may not be the lowest. A lower one would have a higher work, and could have another line-up and dipole.", "The comparison with measurements had each search's own bare slabs and joined cell, so it doesn't test a work that is found this way."]}, "run_times": ["structure search with the learned potential PET-MAD and D3 (180 atoms): 481 s on 16 vCPUs (Intel Xeon).", "r²SCAN+rVV10 potentials and edges of a bulk crystal in our DFT code, 2 runs (9 to 10 atoms): 4 to 6 s each on 16 vCPUs (AMD EPYC).", "HSE06 band edges of a bulk crystal in our DFT code, 2 runs (9 to 10 atoms): 8 to 9 s each on 16 vCPUs (AMD EPYC).", "r²SCAN+rVV10 relaxation of a slab in our DFT code, 5 runs (90 to 180 atoms): 58 to 606 s each on 16 vCPUs (Intel Xeon).", "r²SCAN+rVV10 single point of a slab in our DFT code, 5 runs (90 to 180 atoms): 40 to 188 s each on 16 vCPUs (Intel Xeon).", "r²SCAN+rVV10 single point of the table's slab in our DFT code (90 atoms): 41 s on 16 vCPUs (Intel Xeon).", "HSE06 band edges of GeO₂, at listed points and over the zone, in our DFT code (9 atoms): 12 s on 16 vCPUs (Intel Xeon).", "HSE06 band edges of InGaO₃, at listed points and over the zone, in our DFT code (10 atoms): 13 s on 16 vCPUs (AMD EPYC)."]}